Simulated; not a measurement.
{"subject": "Segregation of H to the Σ3 (111)[1-10] symmetric tilt boundary of Mo (bcc)", "series": ["Guests at the Σ3 (111)[1-10] symmetric tilt boundary of Mo (bcc), in which the guest changes", "H at the grain boundaries of Mo (bcc), in which the boundary changes", "H at the Σ3 (111)[1-10] symmetric tilt boundary of bcc metals, in which the host changes"], "method": "Plane-wave PAW r²SCAN, at a cutoff of 510 eV, with no spin–orbit coupling, zero-point energy or entropy. The periodic cell has 120 sites and one guest for every 0.69 nm² of the boundary, 8.9 Å from its images. Its size is fixed, and its second boundary, whose atoms are held, is 13.9 Å away. The learned potential PET-MAD proposed forms at the boundary from 66 starts. r²SCAN relaxed 7 of those forms, mostly the likeliest to be lowest. The perfect crystal, in a cell of 128 sites, was searched likewise. The starts had the guest both on sites and in holes, and an atom that it replaces goes to the perfect crystal. The boundary has more symmetry than the whole cell, so some of the forms that were relaxed may be near copies. Only the lowest of any that match is listed. A guest beside a vacancy wasn't tried, and a large one may lie lower there. Relaxations ran to 0.015 eV/Å, looser than the program's default, on 6 k-points with a Gaussian smearing of 0.25 eV. Each energy is a single point on 30 k-points, at a smearing of 0.15 eV, with a search for lower electronic states, extrapolated to no smearing. In those the program solves a few k-points and interpolates to the rest, which isn't its default, and the search's trials take a coarser mesh. The other cells' meshes are about as dense. The other methods are such single points on r²SCAN's lowest structures, scaled to their own volume of Mo: PBEsol (480 eV, lengths × 0.9932) and RPBE (480 eV, lengths × 1.008). Neighbours are an element's atoms up to 1.25 times as far as its nearest. A segregation energy is a form's energy less that of the guest's lowest form in the perfect crystal, so a negative one means that the boundary binds it. Whether the guest would dissolve or precipitate isn't tested.", "known_errors": "In our tests on 14 cases in metals, twice the area moved the lowest segregation energy by 0.04 eV on average (6% of the mean size, and at most 0.20 eV), and the change in the work of separation by 0.05 eV on average (5% of the mean size, and at most 0.39 eV). Harder searches on other potentials found a form over 0.05 eV lower, in the bulk or at the boundary, in none of 40 random cases, and on the faces in 1 of 40.", "lab_check": "This sort missed its lab check, of segregation energies in metals. Differences between guests' enthalpies in one metal were off by 0.43 eV, or 139% of their measured size. The median of three of our higher-energy boundaries stood for a polycrystal. Ours is the lowest site's energy at 0 K, while a measurement is made hot, and averages over many sites.", "clean_boundary": {"method": "r²SCAN", "crystal": "bcc", "sigma": 3, "disorientation_deg": 60.0, "energy_J_m2": 2.026, "excess_volume_A": 0.26, "work_of_separation_J_m2": 4.41, "roomiest_hole_radius_A": 2.1, "roomiest_hole_radius_in_the_bulk_A": 1.76, "repeat_in_coincidence_cells": 1, "found_by": "A search of 2,861 trials on interatomic potentials, ranked by the learned PET-MAD, varied the grains' slide, the boundary's number of atoms and its repeat, at the crystal's composition. r²SCAN relaxed the lowest candidates, and this is the lowest of those that ended soundly, or the simplest that ties with it. Another form lies within 3% of its energy."}, "in_the_perfect_crystal": [{"form": "interstitial", "r²SCAN": {"nearest_site_of_the_clean_cell_A": 1.76, "guest_to_neighbours_A": {"Mo": [1.83, 1.83, 1.83, 1.83]}, "guest_Voronoi_volume_A3": 8.8, "largest_move_of_the_host_A": 0.07, "guest_Bader_charge_e": -0.56}}], "at_the_boundary": [{"form": "interstitial, on the plane", "r²SCAN": {"nearest_site_of_the_clean_cell_A": 1.97, "guest_to_neighbours_A": {"Mo": [2.01, 2.02, 2.16, 2.19, 2.21, 2.32]}, "guest_Voronoi_volume_A3": 10.7, "largest_move_of_the_host_A": 0.06, "guest_Bader_charge_e": -0.45, "segregation_energy_eV": -0.94}}, {"form": "interstitial, on the plane", "r²SCAN": {"nearest_site_of_the_clean_cell_A": 1.91, "guest_to_neighbours_A": {"Mo": [1.99, 2.04, 2.12, 2.15, 2.26, 2.37]}, "guest_Voronoi_volume_A3": 10.7, "largest_move_of_the_host_A": 0.09, "guest_Bader_charge_e": -0.45, "segregation_energy_eV": -0.93}}, {"form": "interstitial, 1.2 Å from the plane", "r²SCAN": {"nearest_site_of_the_clean_cell_A": 1.69, "guest_to_neighbours_A": {"Mo": [1.84, 1.89, 1.92, 1.93]}, "guest_Voronoi_volume_A3": 10.1, "largest_move_of_the_host_A": 0.15, "guest_Bader_charge_e": -0.53, "segregation_energy_eV": -0.56}}], "lowest_form": {"segregation_energy_eV": {"r²SCAN": -0.94, "PBEsol": -0.98, "RPBE": -0.88}, "agreement": "The methods agree on the sign. In r²SCAN, PBEsol and RPBE the boundary binds the guest. They span 0.10 eV, or 10% of the largest."}, "cohesion": {"method": "The cell is parted at the weakest cut that was found for the clean boundary (others may be as weak) by 13 Å of vacuum, with a dipole correction, and relaxed. The change in the work of separation is the guest's energy on the faces less that in its lowest form at the boundary (Rice and Wang's measure), so a positive one strengthens it and a negative one embrittles it. This is ideal brittle parting, with no plasticity, and it matters only as far as the guest gathers there. r²SCAN relaxed 3 of the potential's forms on the faces.", "lab_check": "This sort passed its lab check, of the sign of a guest's effect on cohesion in metals. Most of those measurements are loose, and the size of the change is unchecked.", "with_the_guest_in_its_lowest_form_on_or_just_under_either_face": {"form": "added, 1.0 Å beyond the outermost plane of a face", "r²SCAN": {"guest_to_neighbours_A": {"Mo": [1.87, 1.96]}, "largest_move_of_the_host_A": 0.07, "guest_Bader_charge_e": -0.48, "change_in_work_function_eV": 0.02, "segregation_energy_eV": -1.24}, "change_in_work_of_separation_eV_per_guest": {"r²SCAN": -0.31, "PBEsol": -0.15, "RPBE": -0.31}, "at_this_coverage": {"r²SCAN": {"J_m2": -0.07, "percent_of_the_clean_work": -1.6}}, "agreement": "The methods agree on the sign. In r²SCAN, PBEsol and RPBE it lowers the work of separation of the boundary. They span 0.16 eV, or 52% of the largest."}, "with_the_guest_left_where_that_cut_finds_it": {"form": "added, 1.0 Å beyond the outermost plane of a face", "r²SCAN": {"guest_to_neighbours_A": {"Mo": [1.87, 1.95]}, "largest_move_of_the_host_A": 0.06, "guest_Bader_charge_e": -0.48, "change_in_work_function_eV": 0.02, "segregation_energy_eV": -1.24}, "change_in_work_of_separation_eV_per_guest": {"r²SCAN": -0.31, "PBEsol": -0.15, "RPBE": -0.3}, "at_this_coverage": {"r²SCAN": {"J_m2": -0.07, "percent_of_the_clean_work": -1.6}}, "agreement": "The methods agree on the sign. In r²SCAN, PBEsol and RPBE it lowers the work of this parting, which isn't the easiest. They span 0.16 eV, or 52% of the largest."}}, "structure": {"about": "The lowest form at the boundary, relaxed in r²SCAN, in Å, from the guest outwards. The boundary is normal to z.", "cell": [[8.912, 0.0, 0.0], [4.456, 7.718, 0.0], [0.0, 0.0, 27.811]], "atoms": "H 0.00 0.00 0.00; Mo -1.38 -0.77 -1.25; Mo -1.29 -0.96 1.22; Mo -1.30 1.72 0.00; Mo 0.96 0.34 1.94; Mo 0.87 0.53 -1.96; Mo 0.92 -2.13 -0.01; Mo 0.96 2.91 1.21; Mo 3.10 -0.74 -1.23; Mo 0.87 3.11 -1.23; Mo -1.27 1.61 2.86; Mo 3.18 -0.95 1.21; Mo 3.14 1.72 -0.01; Mo 0.86 -2.03 -2.87; Mo -1.37 1.83 -2.87; Mo 0.96 -2.25 2.85; Mo -3.50 0.34 1.91; Mo -1.36 -3.33 -1.93; Mo -3.59 0.54 -1.93; Mo -1.27 -0.96 3.79; Mo -1.37 -0.75 -3.81; Mo -3.55 -2.14 -0.01; Mo -1.27 -3.53 1.91; Mo 3.19 1.61 2.85; Mo 3.10 1.84 -2.87; Mo 0.96 0.32 4.67; Mo 0.86 0.55 -4.69; Mo 0.96 2.90 3.79; Mo 3.10 -0.74 -3.80; Mo 0.86 3.12 -3.80; Mo -3.59 -2.03 -2.87; Mo -3.50 -2.25 2.85; Mo 3.19 -0.96 3.78; Mo -3.49 0.32 4.67; Mo -1.37 -3.31 -4.69; Mo -3.59 0.55 -4.69; Mo -1.26 1.61 5.58; Mo -1.27 -3.54 4.67; Mo 0.86 -2.02 -5.60; Mo -1.37 1.84 -5.60; Mo 0.96 -2.25 5.58; Mo 5.42 2.91 1.21; Mo 5.33 3.11 -1.23; Mo 3.19 1.61 5.58; Mo 3.09 1.84 -5.60; Mo -1.26 -0.97 6.50; Mo -1.37 -0.73 -6.52; Mo -3.60 -2.02 -5.60; Mo -3.49 -2.25 5.58; Mo -5.81 -3.32 -1.93; Mo -5.73 -3.52 1.91; Mo 0.96 2.89 6.50; Mo 5.41 2.90 3.78; Mo 5.32 3.12 -3.80; Mo 3.09 -0.73 -6.51; Mo 0.86 3.13 -6.51; Mo 3.19 -0.97 6.50; Mo 0.96 0.31 7.40; Mo 0.86 0.56 -7.42; Mo -5.82 -3.31 -4.69; Mo -3.49 0.31 7.40; Mo -5.72 -3.54 4.67; Mo -1.37 -3.30 -7.42; Mo -3.60 0.56 -7.42; Mo -1.26 -3.55 7.40; Mo -1.26 1.59 8.32; Mo 0.86 -2.01 -8.34; Mo -1.37 1.85 -8.34; Mo 0.96 -2.27 8.32; Mo 5.42 2.89 6.50; Mo 5.32 3.13 -6.52; Mo 3.19 1.59 8.32; Mo 3.09 1.85 -8.34; Mo -3.49 -2.26 8.32; Mo -3.60 -2.01 -8.34; Mo -1.26 -0.98 9.23; Mo -1.37 -0.72 -9.24; Mo 0.97 2.88 9.23; Mo 3.09 -0.72 -9.24; Mo 0.86 3.14 -9.24; Mo 3.19 -0.98 9.23; Mo -5.83 -3.30 -7.42; Mo -5.72 -3.55 7.40; Mo 0.96 0.31 10.11; Mo 0.86 0.56 -10.13; Mo -3.49 0.31 10.11; Mo -1.37 -3.30 -10.13; Mo -3.60 0.56 -10.13; Mo -1.26 -3.55 10.11; Mo 5.42 2.88 9.22; Mo 5.31 3.14 -9.24; Mo -1.26 1.59 11.05; Mo 0.85 -2.00 -11.06; Mo -1.37 1.85 -11.06; Mo 0.97 -2.27 11.05; Mo 3.19 1.59 11.05; Mo 3.08 1.85 -11.06; Mo -3.49 -2.27 11.05; Mo -3.60 -2.00 -11.06; Mo -1.27 -0.97 11.99; Mo -1.37 -0.73 -12.00; Mo -5.82 -3.30 -10.13; Mo -5.72 -3.54 10.11; Mo 0.96 2.88 11.99; Mo 3.09 -0.73 -12.00; Mo 0.86 3.13 -12.00; Mo 3.19 -0.97 11.99; Mo 0.97 0.30 12.68; Mo 0.85 0.57 -12.70; Mo -3.49 0.30 12.68; Mo -1.37 -3.29 -12.70; Mo -3.60 0.57 -12.70; Mo -1.26 -3.55 12.68; Mo 5.42 2.88 11.99; Mo 5.31 3.13 -12.00; Mo -1.32 1.72 13.90; Mo 0.91 -2.13 13.90; Mo 3.14 1.72 13.90; Mo -5.83 -3.29 -12.70; Mo -5.72 -3.55 12.68; Mo -3.54 -2.13 13.90"}, "run_times": ["relaxations with the learned potential PET-MAD, which propose the guest's sites, 3 runs (120 to 128 atoms): 63 to 177 s each on 16 vCPUs (AMD EPYC).", "r²SCAN relaxation, 14 runs (120 to 129 atoms): 151 to 439 s each on 8 vCPUs (AMD EPYC).", "r²SCAN single point, with a search for lower electronic states, in the DFT code, 8 runs (120 to 129 atoms): 35 to 60 s each on one H200.", "PBEsol stresses of the perfect crystal, for its lattice, in the DFT code (1 atoms): 5 s on 16 vCPUs (AMD EPYC).", "PBEsol single point, with a search for lower electronic states, in the DFT code, 2 runs (120 to 129 atoms): 26 to 34 s each on one H200.", "PBEsol single point, with a search for lower electronic states, in the DFT code, 3 runs (121 to 128 atoms): 269 to 591 s each on 16 vCPUs (AMD EPYC).", "RPBE stresses of the perfect crystal, for its lattice, in the DFT code (1 atoms): 4 s on 16 vCPUs (AMD EPYC).", "RPBE single point, with a search for lower electronic states, in the DFT code, 4 runs (120 to 129 atoms): 21 to 38 s each on one H200.", "RPBE single point, with a search for lower electronic states, in the DFT code, 3 runs (121 to 128 atoms): 164 to 688 s each on 16 vCPUs (AMD EPYC).", "r²SCAN single point, with a search for lower electronic states, in the DFT code, 2 runs (121 atoms): 46 to 49 s each on one H100.", "PBEsol single point, with a search for lower electronic states, in the DFT code, 2 runs (120 to 121 atoms): 25 to 33 s each on one H100.", "r²SCAN relaxation, 4 runs (120 to 121 atoms): 19 to 28 s each on one H200.", "r²SCAN single point, with a search for lower electronic states, in the DFT code, 2 runs (121 atoms): 965 to 1,166 s each on 16 vCPUs (AMD EPYC)."]}